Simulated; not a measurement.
{"material": "P6₃/mmc InSe(0001) on P3₁21 BaZnO₂(10-10)", "family": "junctions of semiconductors and insulators", "design": {"substrate": "BaZnO2", "film": "InSe", "fit": 1}, "method": "One abrupt interface between two stoichiometric slabs in vacuum, at 0 K, with the film strained to the substrate. Indices are on the axes of each space group's standard setting. Each crystal was relaxed beforehand in r²SCAN+rVV10 in VASP. The learned potential PET-MAD ranked its faces and endings, and with D3 chose the arrangement, and but for magnetic metals and some other magnets set the film's thinning and inner displacements and each slab's far face, which DFT holds as they are. r²SCAN+rVV10 in our DFT code (PAW, 480 eV, dipole correction) relaxed up to 6 Å on each side of the interface, and the same atoms of each slab alone, for up to three pairs of endings. The values are those of the pair with the highest work of separation less the cost of its two cuts, which is the potential's less what the bare slabs gain in DFT. Band edges are those of the unstrained bulk crystals in HSE06, plus any spin–orbit shift from r²SCAN in VASP, lined up by the atoms' potentials in each slab's middle, and followed to the interface along any field there.", "check_against_measurements": {"summary": "The valence offsets were compared with published measurements on 103 pairs, whatever face was measured, and the conduction offsets on 40, many of them derived from measured gaps. They were 0.91 and 0.93 eV off (root mean square). Half of the valence offsets were within 0.38 eV, but 19 missed by over 1 eV, and the worst by 3.9 eV. Sorted afterwards, those with a face that is said to be made neutral by a partly filled plane, or with a warning of a field, did no better than predicting no change, and those with a gap of over 6 eV were about 1.2 eV off. The work and the dipole are unchecked. About a fifth of the library was added after this comparison: most of its magnets, ordered alloys and semimetals, every crystal of over 24 atoms, and those with Pr, Nd or a noble gas.", "properties": {"valence offset": {"bar": "missed, with a mean error in a change of 0.92 eV, against a bar of 0.35 and 1.76 for predicting no change", "least_change_taken_as_resolved": "0.95 eV"}, "conduction offset": {"bar": "missed, with a mean error in a change of 0.70 eV, against a bar of 0.35 and 1.42 for predicting no change", "least_change_taken_as_resolved": "0.95 eV"}}}, "warnings": ["Nothing tests how far the two crystals would react in time, or whether this interface could be grown. Other faces, endings or oxygen contents can give very different values."], "substrate": {"formula": "BaZnO2", "space_group": "P3_121", "lattice_lengths_A": [5.863, 5.863, 6.701], "face": "(10-10)", "cells_in_the_ending": 1, "outer_planes_before_relaxing": "ZnO, ZnO at 0.8 Å, BaO at 1.3 Å, O at 2.3 Å", "on_the_relaxed_bare_face": "each element's outermost atom lies at a depth of 0.0 Å for O, 0.3 Å for Zn and 1.1 Å for Ba", "hse06_gap_eV": 3.98, "r2scan_rvv10_gap_without_spin_orbit_coupling_eV": 2.82, "spin_orbit_coupling_included": true, "bare_ionisation_energy_eV": 6.23, "bare_electron_affinity_eV": 2.25}, "film": {"formula": "InSe", "space_group": "P6_3/mmc", "lattice_lengths_A": [4.026, 4.026, 16.911], "face": "(0001)", "cells_in_the_ending": 1, "outer_planes_before_relaxing": "Se, In at 1.3 Å", "on_the_relaxed_bare_face": "each element's outermost atom lies at a depth of 0.0 Å for Se and 1.3 Å for In", "note": "The lattice lengths are the unstrained crystal's, and the bare levels the strained film's.", "hse06_gap_eV": 1.12, "r2scan_rvv10_gap_without_spin_orbit_coupling_eV": 0.81, "spin_orbit_coupling_included": true, "bare_ionisation_energy_eV": 5.63, "bare_electron_affinity_eV": 4.51}, "fit": "6 cells of InSe(0001) on 2 of BaZnO₂(10-10), with [1-100] along [0001], in 78.6 Å² and 168 atoms; the film is strained by −2.9% and −3.9% in the plane and +2.1% along its normal", "values": {"valence_offset_eV": 0.39, "conduction_offset_eV": -2.47, "work_of_separation_J_per_m2": 0.36, "shortest_distance_across_A": 2.67, "interface_dipole_eV": -0.21, "alignment": "straddling (type I), with the lower conduction edge in InSe and the higher valence edge in InSe"}, "standard_errors": {}, "definitions": {"valence_offset_eV": "The film's valence edge less the substrate's.", "conduction_offset_eV": "The film's conduction edge less the substrate's.", "work_of_separation_J_per_m2": "The energy to part the interface into two relaxed slabs, with the film still strained.", "shortest_distance_across_A": "The shortest distance between an atom of the substrate and one of the film.", "interface_dipole_eV": "How far joining raises the film's levels against the substrate's, from where a common vacuum level puts them."}, "search": ["the learned potential PET-MAD, with D3's dispersion, relaxed 48 placings of 3 pairs of endings, and has a work of separation of 0.48 J/m² for this one", "BaZnO₂ ends, before relaxing and in one cell of its face, in ZnO, ZnO at 0.8 Å, BaO at 1.3 Å, O at 2.3 Å", "InSe ends, before relaxing and in one cell of its face, in Se, In at 1.3 Å"], "other_endings": ["in the same DFT with BaZnO₂ ending in O, BaZn at 0.6 Å, O at 1.3 Å, BaO at 2.3 Å, which ranks 0.10 J/m² behind: valence offset +0.17 eV, conduction offset −2.68 eV, dipole +0.44 eV and work of separation 0.30 J/m², with a bare ionisation energy of 5.36 eV for BaZnO₂ and Se–O nearest across (its joined cell's furthest atom, of O, moved 0.59 Å)", "in the same DFT with BaZnO₂ ending in BaO, O at 1.1 Å, BaZn at 1.8 Å, O at 2.4 Å, which ranks 0.12 J/m² behind: valence offset −0.65 eV, conduction offset −3.51 eV, dipole +0.83 eV and work of separation 0.25 J/m², with a bare ionisation energy of 4.14 eV for BaZnO₂ and Se–Ba nearest across (its joined cell's furthest atom, of O, moved 0.50 Å; less sure, for charge in r²SCAN's own bands)"], "bonding": "shortest distance across 2.67 Å (Se–Zn, the film's atom first); contacts within 1.17 times their covalent radii and 0.7 Å of both atoms' shortest: Se–Zn 2.5 per nm² at 2.67–2.76 Å, Se–Ba 1.3 per nm² at 3.50 Å", "structure": {"cell_A": [[0.0, 6.701, 0.0], [-11.726, 0.0, 0.0], [0.0, 0.0, 60.48]], "symbols": "Ba O O Ba Zn O O Ba Zn O O Zn Ba O O Ba Zn O O Ba Zn O O Zn Ba O O Ba Zn O O Ba Zn O O Zn Ba O O Ba Zn O O Ba Zn O O Zn Ba O O Ba Zn O O Ba Zn O O Zn Ba O O Ba Zn O O Ba Zn O O Zn Ba O O Ba Zn O O Ba Zn O O Zn Ba O O Ba Zn O O Ba Zn O O Zn Se In In Se Se In In Se Se In In Se Se In In Se Se In In Se Se In In Se Se In In Se Se In In Se Se In In Se Se In In Se Se In In Se Se In In Se Se In In Se Se In In Se Se In In Se Se In In Se Se In In Se Se In In Se", "substrate_atoms": 96, "positions_from_the_learned_potential_A": [[-4.89, 6.28, 7.92], [-1.33, 0.01, 8.41], [-3.76, 4.28, 8.91], [-2.12, 2.22, 9.55], [-2.38, 5.58, 9.51], [-3.83, 0.32, 10.13], [-1.62, 4.76, 11.09], [-4.83, 4.46, 11.31], [-4.68, 1.11, 11.65], [-0.52, 1.98, 11.67], [-3.42, 2.49, 12.44], [-1.71, 3.36, 12.51], [-1.92, 0.01, 12.87], [-4.55, 6.44, 13.12], [-0.82, 4.19, 13.99], [-4.96, 2.23, 14.62], [-5.36, 5.58, 14.62], [-0.82, 0.28, 15.25], [-4.54, 4.75, 16.13], [-1.92, 4.47, 16.38], [-1.72, 1.12, 16.73], [-3.44, 1.96, 16.77], [-0.51, 2.51, 17.55], [-4.65, 3.35, 17.59], [-4.85, 0.0, 17.94], [-1.6, 6.42, 18.19], [-3.75, 4.19, 19.07], [-2.03, 2.23, 19.7], [-2.43, 5.58, 19.7], [-3.75, 0.28, 20.33], [-1.6, 4.75, 21.21], [-4.85, 4.47, 21.45], [-4.65, 1.12, 21.8], [-0.51, 1.96, 21.84], [-3.41, 2.52, 22.54], [-1.7, 3.35, 22.7], [-1.91, 6.69, 23.03], [-4.58, 6.44, 23.26], [-0.77, 4.2, 24.13], [-4.95, 2.2, 24.74], [-5.32, 5.6, 24.82], [-0.88, 0.2, 25.41], [-4.37, 4.69, 26.16], [-1.88, 4.72, 26.55], [-1.6, 1.39, 26.67], [-3.32, 2.0, 26.68], [-0.46, 2.76, 27.18], [-4.52, 3.23, 27.48], [-10.75, 6.28, 7.92], [-7.2, 0.01, 8.41], [-9.62, 4.28, 8.91], [-7.98, 2.22, 9.55], [-8.24, 5.58, 9.51], [-9.69, 0.32, 10.13], [-7.49, 4.76, 11.09], [-10.69, 4.46, 11.31], [-10.54, 1.11, 11.65], [-6.38, 1.98, 11.67], [-9.29, 2.49, 12.44], [-7.57, 3.36, 12.51], [-7.78, 0.01, 12.87], [-10.41, 6.44, 13.12], [-6.68, 4.19, 13.99], [-10.82, 2.23, 14.62], [-11.22, 5.58, 14.62], [-6.68, 0.28, 15.25], [-10.4, 4.75, 16.13], [-7.78, 4.47, 16.38], [-7.58, 1.12, 16.73], [-9.3, 1.96, 16.77], [-6.37, 2.51, 17.55], [-10.51, 3.35, 17.59], [-10.71, 0.0, 17.94], [-7.47, 6.42, 18.19], [-9.61, 4.19, 19.07], [-7.89, 2.23, 19.7], [-8.29, 5.58, 19.7], [-9.61, 0.28, 20.33], [-7.47, 4.75, 21.21], [-10.71, 4.47, 21.45], [-10.51, 1.12, 21.8], [-6.37, 1.96, 21.84], [-9.28, 2.51, 22.55], [-7.57, 3.35, 22.7], [-7.78, 6.67, 23.04], [-10.43, 6.44, 23.25], [-6.68, 4.23, 24.14], [-10.78, 2.16, 24.77], [-11.17, 5.59, 24.82], [-6.75, 0.24, 25.45], [-10.19, 4.89, 26.26], [-7.69, 4.71, 26.6], [-7.46, 1.43, 26.71], [-9.1, 2.27, 26.72], [-6.29, 2.72, 27.39], [-10.46, 3.39, 27.45], [-1.42, 0.57, 52.56], [-3.37, 6.17, 51.21], [-3.38, 6.16, 48.44], [-1.42, 0.57, 47.09], [-3.38, 6.17, 43.93], [-1.42, 0.57, 42.58], [-1.43, 0.57, 39.8], [-3.38, 6.17, 38.46], [-1.43, 0.57, 35.29], [-3.38, 6.16, 33.95], [-3.42, 6.19, 31.15], [-1.43, 0.51, 29.75], [-5.33, 0.57, 52.56], [-7.28, 6.17, 51.21], [-7.29, 6.16, 48.44], [-5.33, 0.57, 47.09], [-7.29, 6.17, 43.93], [-5.33, 0.57, 42.58], [-5.34, 0.57, 39.8], [-7.29, 6.17, 38.46], [-5.34, 0.57, 35.29], [-7.29, 6.17, 33.97], [-7.3, 6.22, 31.21], [-5.36, 0.55, 29.76], [-3.37, 3.92, 52.56], [-5.33, 2.82, 51.21], [-5.33, 2.81, 48.44], [-3.38, 3.92, 47.09], [-5.33, 2.81, 43.93], [-3.38, 3.92, 42.58], [-3.38, 3.92, 39.8], [-5.34, 2.82, 38.46], [-3.38, 3.92, 35.29], [-5.33, 2.81, 33.96], [-5.36, 2.75, 31.18], [-3.41, 3.9, 29.82], [-9.23, 0.57, 52.56], [-11.19, 6.17, 51.21], [-11.2, 6.16, 48.44], [-9.24, 0.57, 47.09], [-11.19, 6.17, 43.93], [-9.24, 0.57, 42.58], [-9.25, 0.57, 39.8], [-11.2, 6.17, 38.46], [-9.25, 0.57, 35.29], [-11.2, 6.17, 33.96], [-11.17, 6.23, 31.17], [-9.22, 0.59, 29.78], [-7.28, 3.92, 52.56], [-9.24, 2.82, 51.21], [-9.24, 2.81, 48.44], [-7.29, 3.92, 47.09], [-9.24, 2.81, 43.93], [-7.29, 3.92, 42.58], [-7.29, 3.92, 39.8], [-9.25, 2.82, 38.46], [-7.29, 3.92, 35.29], [-9.24, 2.81, 33.98], [-9.22, 2.77, 31.23], [-7.31, 3.96, 29.93], [-11.19, 3.92, 52.56], [-1.42, 2.82, 51.21], [-1.42, 2.81, 48.44], [-11.19, 3.92, 47.09], [-1.42, 2.81, 43.93], [-11.19, 3.92, 42.58], [-11.2, 3.92, 39.8], [-1.43, 2.82, 38.46], [-11.2, 3.92, 35.29], [-1.43, 2.81, 33.95], [-1.43, 2.75, 31.12], [-11.15, 3.94, 29.91]], "relaxed_positions_A": [[-4.89, 6.28, 7.92], [-1.33, 0.01, 8.41], [-3.76, 4.28, 8.91], [-2.12, 2.22, 9.55], [-2.38, 5.58, 9.51], [-3.83, 0.32, 10.13], [-1.62, 4.76, 11.09], [-4.83, 4.46, 11.31], [-4.68, 1.11, 11.65], [-0.52, 1.98, 11.67], [-3.42, 2.49, 12.44], [-1.71, 3.36, 12.51], [-1.92, 0.01, 12.87], [-4.55, 6.44, 13.12], [-0.82, 4.19, 13.99], [-4.96, 2.23, 14.62], [-5.36, 5.58, 14.62], [-0.82, 0.28, 15.25], [-4.54, 4.75, 16.13], [-1.92, 4.47, 16.38], [-1.72, 1.12, 16.73], [-3.44, 1.96, 16.77], [-0.51, 2.51, 17.55], [-4.65, 3.35, 17.59], [-4.85, 0.0, 17.94], [-1.6, 6.42, 18.19], [-3.75, 4.19, 19.07], [-2.03, 2.23, 19.7], [-2.43, 5.58, 19.7], [-3.75, 0.28, 20.33], [-1.6, 4.75, 21.21], [-4.85, 4.47, 21.45], [-4.65, 1.12, 21.8], [-0.51, 1.96, 21.84], [-3.42, 2.51, 22.58], [-1.7, 3.36, 22.68], [-1.92, 6.69, 22.99], [-4.57, 6.44, 23.28], [-0.82, 4.2, 24.16], [-4.95, 2.2, 24.68], [-5.34, 5.6, 24.84], [-0.9, 0.22, 25.42], [-4.46, 4.63, 26.2], [-1.95, 4.71, 26.5], [-1.61, 1.41, 26.68], [-3.37, 1.98, 26.71], [-0.58, 2.77, 27.43], [-4.62, 3.16, 27.48], [-10.75, 6.28, 7.92], [-7.2, 0.01, 8.41], [-9.62, 4.28, 8.91], [-7.98, 2.22, 9.55], [-8.24, 5.58, 9.51], [-9.69, 0.32, 10.13], [-7.49, 4.76, 11.09], [-10.69, 4.46, 11.31], [-10.54, 1.11, 11.65], [-6.38, 1.98, 11.67], [-9.29, 2.49, 12.44], [-7.57, 3.36, 12.51], [-7.78, 0.01, 12.87], [-10.41, 6.44, 13.12], [-6.68, 4.19, 13.99], [-10.82, 2.23, 14.62], [-11.22, 5.58, 14.62], [-6.68, 0.28, 15.25], [-10.4, 4.75, 16.13], [-7.78, 4.47, 16.38], [-7.58, 1.12, 16.73], [-9.3, 1.96, 16.77], [-6.37, 2.51, 17.55], [-10.51, 3.35, 17.59], [-10.71, 0.0, 17.94], [-7.47, 6.42, 18.19], [-9.61, 4.19, 19.07], [-7.89, 2.23, 19.7], [-8.29, 5.58, 19.7], [-9.61, 0.28, 20.33], [-7.47, 4.75, 21.21], [-10.71, 4.47, 21.45], [-10.51, 1.12, 21.8], [-6.37, 1.96, 21.84], [-9.29, 2.51, 22.59], [-7.58, 3.36, 22.68], [-7.78, 6.68, 23.01], [-10.44, 6.44, 23.27], [-6.71, 4.22, 24.16], [-10.8, 2.18, 24.71], [-11.19, 5.6, 24.83], [-6.77, 0.24, 25.46], [-10.25, 4.8, 26.25], [-7.74, 4.67, 26.54], [-7.47, 1.42, 26.73], [-9.16, 2.2, 26.75], [-6.39, 2.68, 27.63], [-10.53, 3.31, 27.44], [-1.41, 0.62, 52.59], [-3.36, 6.21, 51.25], [-3.37, 6.21, 48.47], [-1.42, 0.61, 47.13], [-3.37, 6.21, 43.96], [-1.42, 0.62, 42.62], [-1.42, 0.62, 39.84], [-3.38, 6.21, 38.49], [-1.42, 0.61, 35.33], [-3.38, 6.2, 33.98], [-3.42, 6.22, 31.19], [-1.43, 0.55, 29.81], [-5.32, 0.62, 52.59], [-7.27, 6.21, 51.25], [-7.28, 6.21, 48.47], [-5.32, 0.61, 47.13], [-7.28, 6.21, 43.96], [-5.32, 0.62, 42.62], [-5.33, 0.62, 39.84], [-7.28, 6.21, 38.49], [-5.33, 0.61, 35.33], [-7.28, 6.22, 34.0], [-7.3, 6.26, 31.24], [-5.35, 0.59, 29.81], [-3.36, 3.97, 52.59], [-5.32, 2.86, 51.25], [-5.32, 2.86, 48.47], [-3.37, 3.97, 47.13], [-5.32, 2.86, 43.96], [-3.37, 3.97, 42.62], [-3.38, 3.97, 39.84], [-5.33, 2.86, 38.49], [-3.37, 3.97, 35.33], [-5.33, 2.85, 33.98], [-5.36, 2.8, 31.18], [-3.4, 3.94, 29.83], [-9.23, 0.62, 52.59], [-11.18, 6.21, 51.25], [-11.19, 6.21, 48.47], [-9.23, 0.61, 47.13], [-11.19, 6.21, 43.96], [-9.23, 0.62, 42.62], [-9.24, 0.62, 39.84], [-11.19, 6.21, 38.49], [-9.24, 0.61, 35.33], [-11.19, 6.22, 33.99], [-11.15, 6.28, 31.22], [-9.22, 0.65, 29.82], [-7.27, 3.97, 52.59], [-9.23, 2.86, 51.25], [-9.23, 2.86, 48.47], [-7.28, 3.97, 47.13], [-9.23, 2.86, 43.96], [-7.28, 3.97, 42.62], [-7.28, 3.97, 39.84], [-9.24, 2.86, 38.49], [-7.28, 3.97, 35.33], [-9.24, 2.85, 34.01], [-9.2, 2.84, 31.26], [-7.3, 4.01, 29.94], [-11.18, 3.97, 52.59], [-1.41, 2.86, 51.25], [-1.42, 2.86, 48.47], [-11.19, 3.97, 47.13], [-1.41, 2.86, 43.96], [-11.19, 3.97, 42.62], [-11.19, 3.97, 39.84], [-1.42, 2.86, 38.49], [-11.19, 3.97, 35.33], [-1.42, 2.85, 33.96], [-1.42, 2.8, 31.13], [-11.14, 4.0, 29.95]], "largest_force_eV_per_A": 0.052}, "run_times": ["structure search with the learned potential PET-MAD and D3 (168 atoms): 459 s on 16 vCPUs (AMD EPYC).", "r²SCAN+rVV10 potentials and edges of a bulk crystal in our DFT code, 2 runs (8 to 12 atoms): 8 to 10 s each on 16 vCPUs (Intel Xeon).", "HSE06 band edges of a bulk crystal in our DFT code, 2 runs (8 to 12 atoms): 13 to 14 s each on 16 vCPUs (AMD EPYC, Intel Xeon).", "r²SCAN+rVV10 relaxation of a slab in our DFT code, 7 runs (72 to 168 atoms): 48 to 2,352 s each on 16 vCPUs (AMD EPYC, Intel Xeon).", "r²SCAN+rVV10 single point of a slab in our DFT code, 7 runs (72 to 168 atoms): 66 to 1,165 s each on 16 vCPUs (AMD EPYC, Intel Xeon)."]}